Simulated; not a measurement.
{"formula": "NaRaY(BO3)2", "space_group": "R-3", "property": "effective masses", "method": {"name": "r²SCAN without spin–orbit coupling or phonons, as the bare bands' conductivity masses, averaged over each edge's carriers at 300 K", "program": "The DFT code and BoltzTraP2 26.3.1", "known_error": "In our tests against HSE06 with spin–orbit coupling, r²SCAN's mean masses were 8% off for the electrons of 12 semiconductors and 13% off for the holes of nine, which were mostly too light."}, "notes": ["A carrier's mass is the harmonic mean over directions.", "The distance to the next band is the least at one k-point, among the states within 0.1 eV of the edge.", "Values are capped at 50 mₑ. A heavier mass is only rough, and the interpolation's noise can make it far too light.", "The remaining notes are on the crystal's structure and ground state.", "Nearly all the compounds of Ra from which the hull is built are copies of like elements' compounds, so a missing competing phase is likelier than usual.", "The gap in r²SCAN is typically 20 to 30% too narrow, by our tests."], "values": {"electron_mass_mₑ": 0.48, "electron_masses_by_direction_mₑ": {"in the ab plane": 0.53, "along c": 0.41}, "electron_density_of_states_mass_mₑ": 0.48, "effective_density_of_conduction_states_at_300_K_per_cm3": 8.2e+18, "conduction_bottom_at": "Γ", "distance_to_the_next_conduction_band_eV": 1.07, "hole_mass_mₑ": 2.0, "hole_masses_by_direction_mₑ": {"in the ab plane": 1.4, "along c": "over 50"}, "hole_density_of_states_mass_mₑ": 2.7, "effective_density_of_valence_states_at_300_K_per_cm3": 1.1e+20, "valence_top_at": "Γ", "distance_to_the_next_valence_band_eV": 0.17}, "structure": {"cell": {"a": 5.388, "c": 36.973}, "sites": [["Na", "6c", 0, 0, 0.1242], ["Ra", "6c", 0, 0, 0.3984], ["Y", "3a", 0, 0, 0], ["Y", "3b", 0, 0, 0.5], ["B", "6c", 0, 0, 0.2045], ["B", "6c", 0, 0, 0.2959], ["O", "18f", 0.039, 0.5193, 0.3712], ["O", "18f", 0.0449, 0.4612, 0.8707]], "relaxed_in": "r²SCAN", "starting_structure": "a guess, made by putting other elements into another crystal's structure, with its cell estimated from like compounds, by learned potentials and a fit to DFT's volumes"}, "ground_state": {"method": "r²SCAN", "program": "dft", "energy_above_hull_meV_per_atom": 6, "magnetic_order": "none"}, "notes_on_the_results": {"notes": ["Holes, whose edge lies at Γ: 1.35 mₑ in the ab plane and over 90000 along c, with a harmonic mean of 2.02. Their density-of-states mass, with all bands and valleys, is 2.73 mₑ. At the edge's own wavevector, the next band lies 0.17 eV lower. Among the states within 0.1 eV of the edge, that vertical distance is no smaller."]}, "run_times": {"this_property": ["r²SCAN single point with band energies, 5 runs (22 atoms, 49 k-points): from 11 s (bands at 42 k-points) to 75 s (bands at 320 k-points) on 16 vCPUs (Intel Xeon), summing to 3.0 min.", "BoltzTraP2, band interpolation and Boltzmann transport (22 atoms, 5 bands, 170 irreducible k-points): 4 s on 4 vCPUs (AMD EPYC).", "Together these used 49 vCPU-minutes."]}}